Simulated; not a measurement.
{"property": "nucleation of a metal on a surface: a small cluster, flat against heaped", "metal": "Cu", "atoms": 2, "substrate": "bare α-MoO₃(010)", "series": ["Cu clusters on bare α-MoO₃(010), by the number of atoms", "Clusters of 2 atoms on bare α-MoO₃(010), by the metal", "Clusters of 2 Cu atoms, by the substrate"], "slab": "The slab was cut from the bulk crystal, with one double layer of octahedra, of which the lower Mo and two in three of their O are held. Its cell has 72 atoms. The face's indices are those of the setting Pbnm. The slab is one sheet. A metal can give electrons to this oxide's low empty band. Its energies would then depend more on the cell, the k-mesh and any self-trapping, which weren't tested here.", "method": "Plane-wave PAW DFT, with a dipole correction, a 2×2 k-mesh shifted off Γ and 0.03 eV of Gaussian smearing, from which the energies are extrapolated to none. r²SCAN+rVV10 (cutoff 570 eV) chose the structures. PBEsol (510 eV) and rev-vdW-DF2 (510 eV) relaxed those again wherever they give a value, with no wider search. All are on r²SCAN+rVV10's lattice. HSE06+D3(BJ) (510 eV) gives single points on r²SCAN+rVV10's structures. In the DFT code each final energy had a search for lower electronic states with collinear spins, which doesn't try every magnetic order. There is no spin–orbit, zero-point or thermal term, and no vibrations were calculated. The free atom is in each method's lowest state, which needn't be the real atom's.", "search": "The learned potentials PET-MAD-S v1.6.0 and PET-OMat-S v1.0.0 (with D3) and a third one relaxed 350 random, grown and altered starts, and any that split or came within 4.3 Å of its periodic image was dropped. r²SCAN+rVV10 at 450 eV on a 1×1 k-mesh shifted off Γ began to relax 14 of their low structures, and went on with 13, of which 4 had the full settings. A potential also chose some of the relaxations' steps, but every structure here ends on DFT's own forces (at most 0.06 eV/Å, or 0.08 in the other relaxed methods).", "definitions": "A cluster is heaped if an atom sits on top of others, or stands over 1.2 Å above one and clearly further from the slab, so an upright one counts. Any other is called flat, and can be tilted, puckered or even three-dimensional. Either may be a saddle. One under which a bond of the slab has parted counts apart, as reacted. Reactions, alloying and defects weren't searched for. But for their difference, the energies are of the lower of flat and heaped, and a positive binding is a gain.", "known_errors": "This method missed our own marks against measurements. In r²SCAN+rVV10, dimers' binding on metals had a median error of 47% (0.09 eV; always guessing the measured median gives 34%), too strong in 6 of 14, with the right sign in 10 of 11 changes over 0.1 eV. Lone atoms' binding, nearly all on metals, had a median error of 26% (0.53 eV; always guessing the measured median gives 15%), too strong in 21 of 26, with the right sign in 48 of 62 changes over 0.1 eV. Whether the flat cluster of six is the lower gave the observed wetting in 50 of 59 pairs, and wrongly said 'wets' in 9 and 'does not wet' in 0, while guessing that metals alone are wetted gets 50. No nitride, silica or passivated face was among these. A search of twice the effort from another seed, on 25 random pairs of this sort, ended over 0.1 eV lower for 8 of 129 structures and as much higher for 1 (by at most 1.2 eV, or 11% of that one's binding against free atoms). It found 6 forms that the first hadn't, and missed 3. With a denser mesh (and a metal one layer thicker) or a wider sheet, the binding per atom of 12 clusters of four against free atoms moved by at most 0.09 eV (2%). Heaped less flat moved by at most 0.11 eV (10% of its mean size), but for one case whose new search missed the lowest heap, by 2.0 eV.", "doubts": ["Some of these results are doubtful; see the notes after them."], "energies_eV": {"binding per atom, against lone adatoms": {"r²SCAN+rVV10": 0.12, "PBEsol": 0.14, "rev-vdW-DF2": 0.07, "HSE06+D3(BJ)": 0.07}, "binding of the last atom, against a lone adatom": {"r²SCAN+rVV10": 0.24, "PBEsol": 0.27, "rev-vdW-DF2": 0.14, "HSE06+D3(BJ)": 0.13}, "energy per atom over the bulk metal": {"r²SCAN+rVV10": 0.98, "PBEsol": 0.94, "rev-vdW-DF2": 0.81}, "binding per atom, against free atoms": {"r²SCAN+rVV10": 3.15, "PBEsol": 3.14, "rev-vdW-DF2": 2.78, "HSE06+D3(BJ)": 2.36}}, "agreement_on_the_sign": {"binding per atom, against lone adatoms": "all 4 methods agree"}, "forms_not_found": {"heaped": "Of the heaped structures that r²SCAN+rVV10 followed, 6 became flat."}, "structures_in_r²SCAN+rVV10": {"surface_cell_ang": [[11.04, 0.0], [0.0, 11.71]], "flat": {"shape": "a line", "raised_atoms": 0, "distances_between_neighbours_ang": [2.57], "each_atom's_nearest_in_the_slab_ang": ["O 1.83, O 1.85", "O 1.84, O 1.85"], "heights_over_the_clean_slab's_highest_atom_but_H_ang": [0.6, 0.59], "largest_move_of_a_slab_atom_but_H_ang": 0.46, "bader_charge_e": 1.56, "atoms'_Hirshfeld_moments_muB": [0.0, 0.0], "moment_of_the_cell_muB": 0.0, "highest_filled_and_lowest_empty_level_on_the_mesh_from_the_vacuum_eV": [-5.82, -5.45], "binding_within_the_cluster_lifted_off_and_frozen_eV": 1.83, "binding_of_that_frozen_cluster_to_the_slab_eV": 4.48, "distance_to_its_periodic_image_ang": 8.5, "atoms_from_its_middle_ang": ["Cu -1.29 0.06 0.00", "Cu 1.29 -0.06 0.00"], "nearest_slab_atoms_ang": ["O -1.65 1.74 -0.63", "O 1.66 -1.75 -0.60", "O -1.65 -1.67 -0.56", "O 1.67 1.67 -0.55", "O 1.88 -0.01 -2.57", "O -1.86 -0.04 -2.60", "Mo 1.85 1.80 -2.29", "Mo -1.82 -1.80 -2.31", "Mo 1.85 -2.12 -2.31", "Mo -1.81 2.12 -2.34"]}}, "states_in_HSE06+D3(BJ)": {"flat": {"moment_of_the_cell_muB": 0.0, "highest_filled_and_lowest_empty_level_on_the_mesh_from_the_vacuum_eV": [-5.92, -5.22]}, "clean slab": {"band_edges_from_the_vacuum_on_a_2x2_mesh_through_Gamma_eV": [-9.62, -6.35]}}, "lone_adatom": {"binding_against_the_free_atom_eV": {"r²SCAN+rVV10": 3.03, "PBEsol": 3.0, "rev-vdW-DF2": 2.71, "HSE06+D3(BJ)": 2.29}, "in_r²SCAN+rVV10": {"each_atom's_nearest_in_the_slab_ang": ["O 1.82, O 1.84"], "heights_over_the_clean_slab's_highest_atom_but_H_ang": [0.73], "largest_move_of_a_slab_atom_but_H_ang": 0.28, "bader_charge_e": 0.87, "atoms'_Hirshfeld_moments_muB": [0.0], "moment_of_the_cell_muB": 1.0, "highest_filled_and_lowest_empty_level_on_the_mesh_from_the_vacuum_eV": [-6.0, -5.76]}}, "free_atom's_unpaired_electrons": {"r²SCAN+rVV10": 1.0, "PBEsol": 1.0, "rev-vdW-DF2": 1.0, "HSE06+D3(BJ)": 1.0}, "bulk_metal_cohesive_energy_eV": {"r²SCAN+rVV10": 4.14, "PBEsol": 4.08, "rev-vdW-DF2": 3.6}, "clean_slab_in_r²SCAN+rVV10": {"band_edges_from_the_vacuum_on_a_2x2_mesh_through_Gamma_eV": [-8.91, -6.58]}, "notes_on_the_results": {"doubts": ["Under the flat cluster, a slab atom over 4.5 Å away moved by 0.5 Å, so its energy may include a change of the surface itself.", "The program questioned the state or energy of the lone adatom in r²SCAN+rVV10 (unconfirmed_state), the lone adatom in HSE06+D3(BJ) (dispersion_reference_change, gap_may_close, unconfirmed_state), the flat cluster in HSE06+D3(BJ) (dispersion_reference_change, gap_may_close) and the clean slab in HSE06+D3(BJ) (dispersion_reference_change)."]}, "run_times": ["relaxations with a learned potential, and not DFT, 5 runs (73 to 74 atoms): 1 to 13 s each on one shared H100.", "search for a cluster's structures on the learned potential PET-MAD-S v1.6.0, 2 runs (73 to 74 atoms): 378 to 609 s each on 8 vCPUs (AMD EPYC).", "search for a cluster's structures on the learned potential PET-OMat-S v1.0.0, 2 runs (73 to 74 atoms): 232 to 394 s each on 8 vCPUs (AMD EPYC).", "r²SCAN+rVV10 points of a first look at a cluster, in the DFT code, 10 runs (73 to 74 atoms): 122 to 216 s each on 8 vCPUs (AMD EPYC 9755).", "r²SCAN+rVV10 points of a first look at a cluster (first steps chosen on PET-MAD-S v1.6.0, corrected to them), in the DFT code, 4 runs (73 to 74 atoms): 224 to 303 s each on 8 vCPUs (AMD EPYC 9755).", "r²SCAN+rVV10 points of a first look at a cluster (first steps chosen on PET-OMat-S v1.0.0, corrected to them), in the DFT code, 8 runs (73 to 74 atoms): 151 to 369 s each on 8 vCPUs (AMD EPYC 9755).", "r²SCAN+rVV10 points that relax a cluster (first steps chosen on PET-MAD-S v1.6.0, corrected to them), in the DFT code, 4 runs (73 to 74 atoms): 388 to 2,067 s each on 8 vCPUs (AMD EPYC 9755, Intel Xeon).", "r²SCAN+rVV10 points that relax a cluster, in the DFT code, 5 runs (73 to 74 atoms): 165 to 959 s each on 8 vCPUs (AMD EPYC, AMD EPYC 9755, Intel Xeon).", "r²SCAN+rVV10 points that relax a cluster (first steps chosen on PET-OMat-S v1.0.0, corrected to them), in the DFT code, 8 runs (73 to 74 atoms): 554 to 2,166 s each on 8 vCPUs (AMD EPYC 9755, Intel Xeon).", "r²SCAN+rVV10 points that relax a cluster, with the search for lower states (first steps chosen on PET-OMat-S v1.0.0, corrected to them), in the DFT code, 3 runs (73 to 74 atoms): 1,208 to 2,634 s each on 16 vCPUs (AMD EPYC 9755, Intel Xeon).", "r²SCAN+rVV10 points that relax a cluster, with the search for lower states, in the DFT code, 3 runs (74 atoms): 940 to 1,200 s each on 16 vCPUs (Intel Xeon, Intel Xeon 6975P-C).", "r²SCAN+rVV10 points that relax a cluster, with the search for lower states (first steps chosen on PET-MAD-S v1.6.0, corrected to them), in the DFT code, 2 runs (73 to 74 atoms): 867 to 1,564 s each on 16 vCPUs (Intel Xeon 6975P-C, Intel Xeon Platinum 8375C).", "PBEsol points that relax a cluster, with the search for lower states (first steps chosen on PET-MAD-S v1.6.0, corrected to them), in the DFT code (74 atoms): 169 s on 16 vCPUs (AMD EPYC).", "rev-vdW-DF2 points that relax a cluster, with the search for lower states (first steps chosen on PET-MAD-S v1.6.0, corrected to them), in the DFT code (74 atoms): 701 s on 16 vCPUs (Intel Xeon).", "HSE06+D3(BJ) single point of a cluster on its slab, with the search for lower states, in the DFT code (74 atoms): 50 s on one H100.", "r²SCAN+rVV10 single points of a cluster lifted off its slab, with the search for lower states, in the DFT code (2 atoms): 43 s on 8 vCPUs (AMD EPYC 9755).", "r²SCAN+rVV10 relaxation of a clean slab (72 atoms): 167 s on 16 vCPUs (AMD EPYC).", "test of whether clusters break a slab's bonds, on the learned potential PET-MAD-S v1.6.0 (76 atoms): 172 s on 4 vCPUs (AMD EPYC).", "test of whether clusters break a slab's bonds, on the learned potential PET-OMat-S v1.0.0 (76 atoms): 132 s on 4 vCPUs (AMD EPYC).", "drawing of a cluster's random starts, 14 runs (73 to 78 atoms): 2 to 4 s each on 4 vCPUs (AMD EPYC, Intel Xeon).", "PBEsol relaxation of a clean slab, 2 runs (72 atoms): 11 to 157 s each on 16 vCPUs (AMD EPYC 9R45, Intel Xeon).", "PBEsol points that relax a cluster, with the search for lower states (first steps chosen on PET-OMat-S v1.0.0, corrected to them), in the DFT code (73 atoms): 352 s on 16 vCPUs (Intel Xeon).", "rev-vdW-DF2 relaxation of a clean slab, 2 runs (72 atoms): 35 to 99 s each on 16 vCPUs (AMD EPYC, Intel Xeon).", "rev-vdW-DF2 points that relax a cluster, with the search for lower states (first steps chosen on PET-OMat-S v1.0.0, corrected to them), in the DFT code (73 atoms): 674 s on 16 vCPUs (Intel Xeon 6975P-C).", "HSE06+D3(BJ) single point of a cluster on its slab, with the search for lower states, in the DFT code (73 atoms): 999 s on 32 vCPUs (AMD EPYC).", "r²SCAN+rVV10 single point of a clean slab, with the search for lower states, in the DFT code (72 atoms): 220 s on 16 vCPUs (Intel Xeon).", "r²SCAN+rVV10 states of a free atom in the DFT code (1 atoms): 40 s on 8 vCPUs (AMD EPYC).", "r²SCAN+rVV10 relaxation of a bulk metal in the DFT code (1 atoms): 10 s on 8 vCPUs (AMD EPYC).", "r²SCAN+rVV10 single point of a clean slab, for its band edges, in the DFT code (72 atoms): 9 s on 32 vCPUs (AMD EPYC).", "PBEsol single point of a clean slab, with the search for lower states, in the DFT code (72 atoms): 57 s on 16 vCPUs (AMD EPYC).", "PBEsol states of a free atom in the DFT code (1 atoms): 11 s on 8 vCPUs (AMD EPYC).", "PBEsol relaxation of a bulk metal in the DFT code (1 atoms): 8 s on 8 vCPUs (AMD EPYC).", "rev-vdW-DF2 single point of a clean slab, with the search for lower states, in the DFT code (72 atoms): 156 s on 16 vCPUs (Intel Xeon).", "rev-vdW-DF2 states of a free atom in the DFT code (1 atoms): 20 s on 8 vCPUs (AMD EPYC).", "rev-vdW-DF2 relaxation of a bulk metal in the DFT code (1 atoms): 8 s on 8 vCPUs (AMD EPYC).", "HSE06+D3(BJ) single point of a clean slab, with the search for lower states, in the DFT code (72 atoms): 1,991 s on 32 vCPUs (AMD EPYC 9755).", "HSE06+D3(BJ) states of a free atom in the DFT code (1 atoms): 29 s on 8 vCPUs (AMD EPYC).", "HSE06+D3(BJ) single point of a clean slab, for its band edges, in the DFT code (72 atoms): 55 s on 32 vCPUs (AMD EPYC 9755)."]}